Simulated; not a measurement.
{"property": "binding of a point defect to a dislocation", "host": "Ag", "host_structure": "fcc", "dislocation": "1/2⟨110⟩ edge dislocation", "burgers_vector": "1/2⟨110⟩, 2.87 Å long", "line": "⟨112⟩", "glide_plane": "{111}", "defect": "S in place of Ag", "series": ["Substitutes for Ag, and its vacancy, at the 1/2⟨110⟩ edge dislocation in Ag, by defect", "S in place of Ag at the dislocations of Ag, by dislocation", "Substitutional S at the 1/2⟨110⟩ edge dislocation in fcc elements, by host"], "definition": "The defect's energy in the perfect crystal less that at its best place found at the core, each over the same cell without it, so that a positive value means attraction. The defect is defined by the atoms added and removed, and may take any shape.", "cell": "A periodic cell of 744 atoms, 9.9 Å long along the line, has two straight dislocations of opposite sign. Each lies 25 Å from the nearest other, and the cell was strained to cancel its mean normal stresses across the line, which leaves shear stresses of up to 0.5 GPa. Like dislocations repeat every 45 Å on a glide plane, which makes a split or spread core narrower than a lone one. One dislocation takes the defect.", "method": "Plane-wave PAW DFT in our DFT code, at 0 K, with no vibrations or spin–orbit coupling. Every run has a cutoff of 330 eV (the middle of its fade, and below the program's default for many elements), with our DFT code's larger frozen core for Ag, and Gaussian smearing of 0.25 eV. PBEsol relaxed the structures, at its own lattice. The values in r²SCAN and RPBE are single points on those, scaled to each one's own volume. Each supercell's energy follows our DFT code's search for lower electronic states, magnetic ones included. The reference is a perfect supercell of 288 atoms with the same length along the line. Forces are under 0.02 eV/Å, with the atoms over 11 Å across the line from the defect held, on a 1×1×2 k-mesh that is shifted by a quarter step. Half-shifted meshes of 2×2×6 and 3×3×6 in the two cells, run from the same moments with no new search, change PBEsol's binding by -0.05 eV, which is added to each method's value. They also decide between places within 0.08 eV.", "search": "At the core the learned potential PET-MAD made 39 relaxations, from unlike sites and from random leaps. DFT relaxed 5 structures: the lowest of those and some sites picked for their strain or bonding. The perfect crystal was searched likewise, with 1 in DFT.", "known_errors": "This kind of calculation narrowly missed its check against measurements. r²SCAN gave 9 of 13 bindings within a factor of 1.5 (median error 18%), while H in Al, N in Fe, O in Ta and Ag in Al were 36 to 70% too weak. Differences between like cases had 13 of 16 signs right, but a median error of 53%, where 50% was allowed. That covers only the hosts Al, Fe, Ni, Cu, Ag, Ta and W. In a test with embedded-atom potentials, this cell bound a vacancy 16% more strongly in Al and 26% more strongly in Cu than a cell over twice as wide. In 5 DFT repeats, a line at least half as long again changed the binding by 0.015 eV (3%) on average. In 11 random cases, a search twice as wide and from another seed changed none by over 0.03 eV (3%). On nine bindings in Al, Cu, Mo and W, eight of them in smaller cells, r²SCAN in VASP differed by 0.012 eV (2%) on average, and by at most 0.035 eV (9%). On 27 in Al, Nb and Ta it differed by 0.029 eV (4%) on average, and most for Fe, whose moments differed too: by 0.12 eV (14%) in Ta, and by 0.23 eV in Nb, where our DFT code found no binding. In 58 tests of r²SCAN, PBEsol and RPBE on small cells, these settings gave forces within 0.5% of those at 600 eV with the default cores.", "binding_energy_eV": {"PBEsol": 0.21, "r²SCAN": 0.19, "RPBE": 0.17}, "agreement": "All find attraction. They span 0.04 eV, or 21% of their mean size.", "by_place": {"about": "PBEsol's binding at each unlike place that it relaxed, on the relaxations' mesh, plus the finer meshes' change of the best place's binding. So the other rows can be 0.1 eV off.", "columns": ["x from the core's middle (Å)", "y", "the clean site's volume (% over the crystal's)", "nearest atoms", "binding (eV)"], "rows": [[-4.0, -0.8, -1.9, "11 Ag at 2.65–3.09 Å", 0.21], [-5.4, -0.7, -2.0, "11 Ag at 2.65–3.07 Å", 0.22], [-5.9, 1.6, 5.7, "12 Ag at 2.65–3.31 Å", 0.1], [-5.5, -3.3, -2.1, "12 Ag at 2.75–2.98 Å", 0.01], [18.1, -0.4, 0.0, "12 Ag at 2.82–2.92 Å", -0.02, "between the dislocations"]]}, "structures_in_PBEsol": {"about": "Of the main states. Atoms are given in Å from the guest, with z along the line, and at the core y normal to {111}. The crystal's nearest neighbours are 2.87 Å apart. A Löwdin charge depends on its basis, and suits only a comparison of the two places.", "clean_core": {"atoms_unlike_the_crystal's_by_common_neighbour_analysis_in_4.96_ang_of_line": {"hcp": 12, "other": 9}}, "at_the_core": {"ang_from_the_core's_middle": 4.1, "side": "the extra half-plane's (compressed)", "clean_site's_Voronoi_volume_percent_over_the_crystal's": -1.9, "nearest_atoms": "11 Ag at 2.65–3.09 Å", "ang_off_its_site": 0.14, "host_atoms_that_moved_over_0.3_bonds": 0, "Lowdin_charge_e": -0.74, "moment_added_to_the_cell_muB": 0.0, "atoms": ["S 0.00 0.00 0.00", "Ag -0.54 2.23 1.34", "Ag 2.67 -0.11 -0.10", "Ag -2.69 -0.08 0.20", "Ag 1.02 2.24 -1.10", "Ag -1.36 -0.13 -2.34", "Ag 1.31 -0.14 2.41", "Ag 1.36 -0.13 -2.57", "Ag 1.29 -2.52 -0.77", "Ag -1.47 -2.51 -0.68", "Ag -1.40 -0.16 2.64", "Ag -0.09 -2.54 1.76", "Ag -2.15 2.32 -1.23", "Ag 2.59 2.25 1.43", "Ag 2.69 -2.52 1.68", "Ag -0.08 -2.53 -3.22", "Ag -2.88 -2.46 1.84"]}, "in_the_perfect_crystal": {"nearest_atoms": "12 Ag at 2.87–2.88 Å", "ang_off_its_site": 0.0, "host_atoms_that_moved_over_0.3_bonds": 0, "Lowdin_charge_e": -0.73, "moment_added_to_the_cell_muB": 0.0, "atoms": ["S 0.00 0.00 0.00", "Ag 1.43 2.34 0.82", "Ag 1.43 0.00 2.48", "Ag -1.44 -2.34 -0.82", "Ag 1.44 -2.34 -0.83", "Ag -1.44 0.00 -2.48", "Ag -1.44 2.34 0.83", "Ag 2.87 0.00 0.00", "Ag 0.00 2.34 -1.66", "Ag 0.00 -2.35 1.66", "Ag -2.88 0.00 0.00", "Ag 1.44 0.00 -2.49", "Ag -1.44 0.00 2.49", "Ag 2.88 -2.35 1.66", "Ag 0.00 -2.35 -3.32", "Ag -0.01 2.35 3.32", "Ag 2.88 2.35 -1.66", "Ag -2.88 2.34 -1.66", "Ag -2.88 -2.35 1.66"]}}, "run_times": ["PBEsol relaxation of the host alone in the dipole's cell, with a search for lower electronic states, in our DFT code (744 atoms): 207 s on one H200.", "a search of a defect's sites and shapes, with the learned potential PET-MAD, 2 runs (288 to 744 atoms): 108 to 212 s each on 16 vCPUs (AMD EPYC).", "PBEsol relaxation of the defect in the dipole's cell, with a search for lower electronic states, in our DFT code, 5 runs (744 atoms): 201 to 214 s each on one H100.", "PBEsol single point of the host alone in the dipole's cell, on a finer mesh, in our DFT code (744 atoms): 96 s on one H200.", "PBEsol single point of the defect in the dipole's cell, on a finer mesh, in our DFT code, 2 runs (744 atoms): 200 to 233 s each on one H100.", "r²SCAN single point of the defect in the dipole's cell, with a search for lower electronic states, in our DFT code (744 atoms): 308 s on one H100.", "r²SCAN single point of the host alone in the dipole's cell, with a search for lower electronic states, in our DFT code (744 atoms): 300 s on one H100.", "RPBE single point of the defect in the dipole's cell, with a search for lower electronic states, in our DFT code (744 atoms): 199 s on one H100.", "RPBE single point of the host alone in the dipole's cell, with a search for lower electronic states, in our DFT code (744 atoms): 197 s on one H200.", "PBEsol relaxation of the host alone in the perfect supercell, with a search for lower electronic states, in our DFT code (288 atoms): 394 s on 32 vCPUs (AMD EPYC).", "PBEsol relaxation of the defect in the perfect supercell, with a search for lower electronic states, in our DFT code (288 atoms): 30 s on one H100.", "PBEsol single point of the host alone in the perfect supercell, on a finer mesh, in our DFT code (288 atoms): 27 s on one H200.", "PBEsol single point of the defect in the perfect supercell, on a finer mesh, in our DFT code (288 atoms): 27 s on one H100.", "r²SCAN single point of the defect in the perfect supercell, with a search for lower electronic states, in our DFT code (288 atoms): 42 s on one H100.", "r²SCAN single point of the host alone in the perfect supercell, with a search for lower electronic states, in our DFT code (288 atoms): 821 s on 32 vCPUs (AMD EPYC).", "RPBE single point of the defect in the perfect supercell, with a search for lower electronic states, in our DFT code (288 atoms): 27 s on one H100.", "RPBE single point of the host alone in the perfect supercell, with a search for lower electronic states, in our DFT code (288 atoms): 510 s on 32 vCPUs (AMD EPYC)."]}